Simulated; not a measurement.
{"formula": "BaAgCmSe3", "space_group": "Cmcm", "property": "Bader charges", "method": {"name": "r²SCAN+rVV10, with Bader's analysis of the density", "program": "our DFT code", "known_error": "In our tests on over 100 crystals, our DFT code's and VASP's mean charges of an element differed by 0.01 e in the median, and by about 0.3 e at most, in perchlorates, where our DFT code's match a calculation with all the electrons."}, "notes": ["Sites are numbered by element in the order of the structure's list, and are given only where an element's atoms differ by 0.05 e or more.", "A Bader charge is not an oxidation state: in a salt it's usually smaller, and in an alloy it also counts how the atoms share the space.", "Our own script averages the atoms' charges, and gives any maximum of the density on a bond between two like atoms of a non-metal or metalloid to those atoms.", "The values leave out spin–orbit coupling.", "The remaining notes are on the crystal's structure and ground state.", "Nearly all the compounds of Cm from which the hull is built are copies of like elements' compounds, so a missing competing phase is likelier than usual.", "The gap in r²SCAN+rVV10 is typically 20 to 30% too narrow, by our tests.", "With spin–orbit coupling a gap in r²SCAN+rVV10 is usually too narrow, so it needn't be nearer the real one than the gap without.", "r²SCAN+rVV10 can choose the wrong magnetic order, or give one to a crystal that really has none."], "caution": "The crystal's structure or ground state is in some doubt; see the notes after the results.", "structure": {"cell": {"a": 4.296, "b": 14.134, "c": 10.801}, "sites": [["Ag", "4c", 0, 0.4697, 0.25], ["Ba", "4c", 0, 0.7502, 0.25], ["Cm", "4a", 0, 0, 0], ["Se", "4c", 0, 0.0799, 0.25], ["Se", "8f", 0, 0.3614, 0.0532]], "relaxed_in": "r²SCAN+rVV10", "starting_structure": "a guess, made by putting other elements into another crystal's structure, with its cell estimated from like compounds, by learned potentials and a fit to DFT's volumes"}, "values": {"mean_charges_e": {"Ag": 0.13, "Ba": 1.46, "Cm": 1.76, "Se": -1.12}, "charges_of_unlike_sites_e": {"Se1": -1.07, "Se2": -1.14}, "mean_basin_volumes_Å3": {"Ag": 20.2, "Ba": 27.0, "Cm": 20.2, "Se": 32.2}}, "ground_state": {"method": "r²SCAN+rVV10", "program": "our DFT code", "energy_above_hull_meV_per_atom": 0, "magnetic_order": "antiferromagnetic"}, "notes_on_the_results": {"notes": ["The remaining notes are on the crystal's structure and ground state.", "The ground state's band edges weren't searched for again with spin–orbit coupling, so its gap with that may be too wide."]}, "run_times": {"this_property": ["Our DFT code, r²SCAN+rVV10 single point with Bader charges (24 atoms, 72 k-points, spin-polarised): 57 s on 16 vCPUs (AMD EPYC)."]}}